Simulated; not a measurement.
{"formula": "Tl3InAt4", "space_group": "I4/mmm", "property": "relaxed structure and formation energy", "method": {"name": "r²SCAN+rVV10", "program": "our DFT code", "known_error": "On compounds with a large volume per atom in our tests, it missed measured formation enthalpies by 0.06 eV per atom and volumes by 1.7% on average."}, "notes": ["A learned potential took the relaxation's first steps, and DFT finished it. No distortion of lower symmetry was looked for, except any that an order of spins or orbitals brings, so the crystal may be unstable against one.", "The values with spin–orbit coupling rest on a further run, with no atom moved. All the others leave it out. In our tests on six compounds, our DFT code and VASP differed by 0.01 eV per atom on average in the coupling's effect on the formation energy.", "The hull is built from a list of measured and predicted phases of these elements, in the same method. Most of those were relaxed by a learned potential and then loosely by DFT, which in a few left the potential's cell as it was.", "A label such as Tl1 counts that element's sites, in the structure's order.", "Our list of phases has no other structure of this formula, so none was compared.", "Nearly all the compounds of At from which the hull is built are copies of like elements' compounds, so a missing competing phase is likelier than usual.", "Spin–orbit coupling, left out unless a result names it, is strong in At. In our r²SCAN tests it raised four astatides' formation energies by 0.2 eV per At atom, lowered KAtF₄'s by as much, and narrowed the astatides' gaps by up to 0.9 eV.", "Astatine has no stable isotope, so this crystal is radioactive.", "Its two gaps alone don't show whether spin–orbit coupling has inverted the bands.", "Without spin–orbit coupling, a narrow gap in r²SCAN+rVV10 of a compound of Sb, Te, Hg or Tl can be too wide as well as too narrow.", "With spin–orbit coupling a gap in r²SCAN+rVV10 is usually too narrow, unless the bands are inverted, so it needn't be nearer the real one than the gap without."], "values": {"formation_energy_eV_per_atom": -0.509, "energy_above_hull_meV_per_atom": 25, "band_gap_eV": 1.11, "gap_is_direct": true, "least_direct_gap_eV": 1.11, "density_g_per_cm3": 7.47, "volume_Å3_per_atom": 43.57, "magnetic_order": "none", "formation_energy_with_spin_orbit_eV_per_atom": -0.38, "band_gap_with_spin_orbit_eV": 0.63, "least_direct_gap_with_spin_orbit_eV": 0.63, "dimensions_of_bonding": 3, "is_polar": false, "nearest_neighbours_Å": {"In–At": 3.5, "Tl–At": 3.52}, "neighbours": {"Tl1": "6 At (4 at 3.52 and 2 at 3.54 Å) [TlAt₆ octahedron]", "Tl2": "6 At at 3.52 Å [TlAt₆ octahedron]", "In": "6 At (2 at 3.50 and 4 at 3.52 Å) [InAt₆ octahedron]", "At1": "4 Tl at 3.52 Å and 2 In at 3.52 Å", "At2": "1 In at 3.50 Å and 5 Tl (4 at 3.52 and 1 at 3.54 Å)"}, "lowest_mixture_of_other_formulas": [{"formula": "TlAt", "space_group": "Cmcm", "share_of_atoms": 0.625, "formation_energy_eV_per_atom": -0.584, "structure_is_by_analogy": true}, {"formula": "TlIn2At3", "space_group": "P2_1/m", "share_of_atoms": 0.375, "formation_energy_eV_per_atom": -0.452, "structure_is_by_analogy": true}], "energy_above_that_mixture_meV_per_atom": 25}, "structure": {"cell": {"a": 7.037, "c": 14.076}, "sites": [["Tl", "2a", 0, 0, 0], ["Tl", "4d", 0, 0.5, 0.25], ["In", "2b", 0, 0, 0.5], ["At", "4c", 0, 0.5, 0], ["At", "4e", 0, 0, 0.2514]], "relaxed_in": "r²SCAN+rVV10", "before_relaxation": {"source": "a guess, made by putting other elements into another crystal's structure, with its cell estimated from like compounds, by learned potentials and a fit to DFT's volumes", "space_group": "I4/mmm", "cell": {"a": 7.179, "c": 14.358}, "sites": [["Tl", "2a", 0, 0, 0], ["Tl", "4d", 0, 0.5, 0.25], ["In", "2b", 0, 0, 0.5], ["At", "4c", 0, 0.5, 0], ["At", "4e", 0, 0, 0.2536]]}}, "notes_on_the_results": {"notes": ["The formation energy is relative to hcp Tl, fcc In and solid At₂ (a calculated form, as the solid has never been made).", "The relaxed crystal is itself among the listed phases, one built by analogy with a form of Tl₃InI₄.", "No moments survive from a start with parallel spins.", "The band gap is direct, at the zone-boundary point k = (0.5, 0.5, 0). Here k is in the reciprocal axes of the conventional cell."]}, "run_times": {"relaxation_and_ground_state": ["The learned potential PET-MAD, first guess at the structure, which DFT may not use (8 atoms): 10 s on 4 vCPUs (AMD EPYC).", "Our DFT code, r²SCAN+rVV10 single point, 2 runs (8 atoms): 25 s (16 k-points) and 50 s (32 k-points, spin-polarised) on 4 vCPUs (Intel Xeon).", "Our DFT code, r²SCAN+rVV10 relaxation (8 atoms, 32 k-points, 13 steps): 4.3 min on 4 vCPUs (Intel Xeon).", "Our DFT code, r²SCAN+rVV10 relaxation (8 atoms, 147 k-points, 9 steps): 99 s on 16 vCPUs (Intel Xeon).", "Our DFT code, r²SCAN+rVV10 single point with band energies, 2 runs (8 atoms, 32 k-points): 37 s (bands at 18 k-points) and 58 s (bands at 41 k-points) on 4 vCPUs (Intel Xeon).", "Our DFT code, r²SCAN+rVV10+SOC single point with band energies, 2 runs (8 atoms, 16 k-points): 34 s (bands at 7 k-points) and 2.0 min (with a search for the band edges over many further k-points) on 16 vCPUs (Intel Xeon).", "Together these used 97 vCPU-minutes."]}}